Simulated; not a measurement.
{"material": "I-42d CuBS₂(101) on I-43d Bi₄Ge₃O₁₂(110)", "family": "junctions of semiconductors and insulators", "design": {"substrate": "Bi4Ge3O12", "film": "CuBS2", "fit": 1}, "method": "One abrupt interface between two stoichiometric slabs in vacuum, at 0 K, with the film strained to the substrate. Indices are on the axes of each space group's standard setting. Each crystal was relaxed beforehand in r²SCAN+rVV10 in VASP. The learned potential PET-MAD ranked its faces and endings, and with D3 chose the arrangement, and but for magnetic metals and some other magnets set the film's thinning and inner displacements and each slab's far face, which DFT holds as they are. r²SCAN+rVV10 in our DFT code (PAW, 480 eV, dipole correction) relaxed up to 6 Å on each side of the interface, and the same atoms of each slab alone, for up to three pairs of endings. The values are those of the pair with the highest work of separation less the cost of its two cuts, which is the potential's less what the bare slabs gain in DFT. Band edges are those of the unstrained bulk crystals in HSE06, plus any spin–orbit shift from r²SCAN in VASP, lined up by the atoms' potentials in each slab's middle, and followed to the interface along any field there.", "check_against_measurements": {"summary": "The valence offsets were compared with published measurements on 103 pairs, whatever face was measured, and the conduction offsets on 40, many of them derived from measured gaps. They were 0.91 and 0.93 eV off (root mean square). Half of the valence offsets were within 0.38 eV, but 19 missed by over 1 eV, and the worst by 3.9 eV. Sorted afterwards, those with a face that is said to be made neutral by a partly filled plane, or with a warning of a field, did no better than predicting no change, and those with a gap of over 6 eV were about 1.2 eV off. The work and the dipole are unchecked. About a fifth of the library was added after this comparison: most of its magnets, ordered alloys and semimetals, every crystal of over 24 atoms, and those with Pr, Nd or a noble gas.", "properties": {"valence offset": {"bar": "missed, with a mean error in a change of 0.92 eV, against a bar of 0.35 and 1.76 for predicting no change", "least_change_taken_as_resolved": "0.95 eV"}, "conduction offset": {"bar": "missed, with a mean error in a change of 0.70 eV, against a bar of 0.35 and 1.42 for predicting no change", "least_change_taken_as_resolved": "0.95 eV"}}}, "warnings": ["Only those faces of Bi₄Ge₃O₁₂ that have small cells were tried, so it may have one of lower energy.", "Nothing tests how far the two crystals would react in time, or whether this interface could be grown. Other faces, endings or oxygen contents can give very different values."], "caution": "Some of these results are doubtful; see the notes after them.", "substrate": {"formula": "Bi4Ge3O12", "space_group": "I-43d", "lattice_lengths_A": [10.468, 10.468, 10.468], "face": "(110)", "cells_in_the_ending": 1, "outer_planes_before_relaxing": "Bi, O₂ at 0.5 Å, GeO₂ at 1.1 Å, BiO at 1.3 Å (the cut goes through a plane of Bi₂, and leaves it partly filled, with Bi)", "on_the_relaxed_bare_face": "each element's outermost atom lies at a depth of 0.0 Å for O, 0.1 Å for Bi and 1.4 Å for Ge", "r2scan_rvv10_gap_without_spin_orbit_coupling_eV": 4.15, "spin_orbit_coupling_included": true, "bare_ionisation_energy_eV": 7.27}, "film": {"formula": "CuBS2", "space_group": "I-42d", "lattice_lengths_A": [4.974, 4.974, 9.012], "face": "(101)", "cells_in_the_ending": 1, "outer_planes_before_relaxing": "Cu, S at 0.5 Å, Cu at 1.1 Å, S at 1.9 Å", "on_the_relaxed_bare_face": "each element's outermost atom lies at a depth of 0.0 Å for S, 0.1 Å for Cu and 1.8 Å for B", "note": "The lattice lengths are the unstrained crystal's, and the bare levels the strained film's.", "r2scan_rvv10_gap_without_spin_orbit_coupling_eV": 1.91, "spin_orbit_coupling_included": true, "bare_ionisation_energy_eV": 5.61}, "fit": "3 cells of CuBS₂(101) on 1 of Bi₄Ge₃O₁₂(110), with [1-3-1] along [1-1-1], in 77.5 Å² and 215 atoms; the film is strained by +1.7% and −0.8% in the plane and −0.1% along its normal", "values": {"valence_offset_eV": 1.51, "work_of_separation_J_per_m2": 0.98, "shortest_distance_across_A": 1.91, "interface_dipole_eV": -0.15, "alignment": "straddling (type I), with the lower conduction edge in CuBS₂ and the higher valence edge in CuBS₂"}, "standard_errors": {}, "definitions": {"valence_offset_eV": "The film's valence edge less the substrate's.", "work_of_separation_J_per_m2": "The energy to part the interface into two relaxed slabs, with the film still strained.", "shortest_distance_across_A": "The shortest distance between an atom of the substrate and one of the film.", "interface_dipole_eV": "How far joining raises the film's levels against the substrate's, from where a common vacuum level puts them."}, "search": ["the learned potential PET-MAD, with D3's dispersion, relaxed 128 placings of 4 pairs of endings, and has a work of separation of 1.02 J/m² for this one", "Bi₄Ge₃O₁₂ ends, before relaxing and in one cell of its face, in Bi, O₂ at 0.5 Å, GeO₂ at 1.1 Å, BiO at 1.3 Å (the cut goes through a plane of Bi₂, and leaves it partly filled, with Bi)", "CuBS₂ ends, before relaxing and in one cell of its face, in Cu, S at 0.5 Å, Cu at 1.1 Å, S at 1.9 Å"], "bonding": "shortest distance across 1.91 Å (Cu–O, the film's atom first); contacts within 1.17 times their covalent radii and 0.7 Å of both atoms' shortest: Cu–O 5.2 per nm² at 1.91–2.26 Å, Cu–Ge 1.3 per nm² at 2.34 Å, S–Bi 1.3 per nm² at 2.89 Å", "structure": {"cell_A": [[9.066, 0.0, 0.0], [-3.022, 8.547, 0.0], [0.0, 0.0, 53.76]], "symbols": "Bi O O Ge O O Bi O O Ge O O Bi O O Ge O O Bi Bi O O Ge O O Bi O O Ge O O Bi O O Ge O O Bi Bi O O Ge O O Bi O O Ge O O Bi O O Ge O O Bi Bi O O Ge O O Bi O O Ge O O Bi O O Ge O O Bi Bi O O Ge O O Bi O O Ge O O Bi O O Ge O O Bi S B S B S Cu S Cu S B S B S Cu S Cu S B S B S Cu S Cu S B S B S Cu S Cu S B S B S Cu S Cu S B S B S Cu S Cu S B S B S Cu S Cu S B S B S Cu S Cu S B S B S Cu S Cu S B S B S Cu S Cu S B S B S Cu S Cu S B S B S Cu S Cu S B S B S Cu S Cu S B S B S Cu S Cu S B S B S Cu S Cu", "substrate_atoms": 95, "positions_from_the_learned_potential_A": [[5.07, 5.19, 7.03], [3.77, 3.57, 7.23], [-1.29, 8.08, 7.0], [-0.75, 3.34, 7.96], [-0.35, 1.88, 7.25], [6.66, 3.8, 7.99], [0.61, 7.35, 7.63], [4.49, 0.72, 7.9], [3.97, 7.1, 7.51], [3.78, 2.24, 8.37], [0.28, 4.64, 8.35], [2.1, 2.04, 8.87], [0.72, 0.43, 8.56], [4.86, 5.43, 9.14], [2.05, 6.43, 9.5], [3.72, 6.84, 9.23], [-0.5, 7.62, 9.49], [4.61, 2.66, 9.88], [6.15, 4.17, 10.4], [1.54, 4.26, 10.15], [-0.16, 2.74, 10.4], [4.17, 7.86, 10.58], [-0.71, 6.9, 11.07], [6.66, 6.5, 11.25], [0.08, 5.37, 11.34], [5.02, 0.71, 11.34], [6.56, 2.21, 11.74], [4.6, 4.8, 11.77], [-0.76, 2.14, 11.95], [-0.09, 8.08, 12.19], [-0.09, 0.56, 12.35], [5.04, 7.13, 12.56], [2.07, 4.04, 12.59], [3.97, 2.0, 12.76], [3.78, 3.74, 12.88], [2.93, 8.45, 13.16], [-0.56, 3.11, 13.4], [0.51, 4.98, 13.8], [2.02, 0.7, 13.8], [-2.07, 7.38, 14.2], [4.44, 4.18, 14.44], [2.27, 8.01, 14.73], [2.46, 6.27, 14.84], [0.56, 8.31, 15.01], [6.55, 2.85, 15.04], [-1.61, 4.83, 15.25], [1.42, 3.81, 15.41], [-2.27, 6.41, 15.65], [6.14, 0.47, 15.89], [5.09, 6.51, 16.05], [3.53, 4.99, 16.26], [1.6, 1.16, 16.29], [8.11, 2.28, 16.46], [0.76, 2.67, 16.58], [5.48, 3.44, 16.86], [-1.42, 6.92, 17.1], [3.01, 0.0, 17.5], [7.55, 0.0, 17.5], [3.12, 6.92, 17.9], [0.95, 3.44, 18.14], [5.29, 2.67, 18.43], [3.58, 2.28, 18.55], [6.14, 1.16, 18.71], [-1.0, 4.99, 18.74], [0.56, 6.51, 18.95], [1.6, 0.47, 19.11], [2.26, 6.42, 19.35], [5.94, 3.84, 19.55], [2.93, 4.83, 19.71], [2.02, 2.84, 19.96], [5.1, 8.29, 20.01], [-2.08, 6.27, 20.16], [-2.27, 8.01, 20.27], [-0.02, 4.26, 20.61], [2.49, 7.35, 20.8], [6.55, 0.66, 21.27], [4.95, 5.0, 21.1], [3.96, 3.1, 21.55], [-1.61, 8.43, 21.85], [-0.7, 3.74, 22.13], [-0.47, 2.02, 22.27], [6.58, 3.95, 22.28], [0.41, 7.11, 22.56], [4.45, 0.54, 22.62], [4.35, 8.07, 22.9], [3.84, 2.13, 23.01], [-0.33, 4.77, 23.5], [2.19, 2.23, 23.54], [0.73, 0.71, 23.72], [4.82, 5.51, 23.6], [2.09, 6.29, 23.84], [3.75, 6.89, 24.07], [-0.66, 7.76, 24.27], [4.9, 2.75, 24.29], [6.38, 4.36, 24.44], [-2.65, 7.71, 46.76], [0.38, 0.82, 45.94], [2.95, 7.52, 46.14], [6.04, 0.79, 45.45], [7.94, 1.42, 45.09], [3.91, 6.39, 44.4], [5.06, 1.06, 43.8], [8.85, 0.41, 43.29], [2.78, 6.83, 42.49], [5.64, 0.19, 42.18], [7.36, 0.95, 41.64], [7.51, 2.82, 41.09], [4.33, 0.47, 40.78], [5.35, 8.29, 40.01], [1.45, 0.22, 39.46], [2.18, 8.09, 38.92], [7.21, 0.26, 38.15], [7.05, 2.18, 37.83], [3.74, 0.1, 37.29], [4.89, 7.67, 36.74], [-2.31, 8.17, 36.43], [1.72, 7.44, 35.66], [3.87, 7.91, 35.11], [6.62, 1.54, 34.56], [0.56, 7.96, 33.8], [4.44, 7.03, 33.48], [6.16, 7.79, 32.94], [0.26, 1.12, 32.39], [3.13, 7.31, 32.07], [6.16, 0.89, 31.31], [8.3, 1.38, 30.77], [3.99, 6.36, 30.22], [4.93, 1.38, 29.49], [-0.15, 0.48, 29.14], [2.51, 6.87, 28.63], [5.64, 0.24, 28.13], [7.52, 0.78, 27.82], [0.14, 7.61, 25.98], [5.02, 0.28, 26.34], [4.12, 7.88, 26.11], [5.41, 2.01, 46.76], [5.42, 3.67, 45.94], [1.94, 1.83, 46.14], [2.01, 3.63, 45.45], [3.91, 4.27, 45.09], [2.9, 0.7, 44.4], [1.03, 3.91, 43.8], [4.82, 3.25, 43.29], [1.77, 1.13, 42.49], [1.61, 3.04, 42.18], [3.33, 3.8, 41.64], [3.48, 5.67, 41.09], [0.3, 3.32, 40.78], [4.34, 2.6, 40.01], [6.48, 3.07, 39.46], [1.18, 2.4, 38.92], [3.18, 3.11, 38.15], [3.02, 5.03, 37.83], [-0.29, 2.95, 37.29], [3.88, 1.97, 36.74], [5.74, 2.47, 36.43], [0.72, 1.74, 35.66], [2.86, 2.21, 35.11], [2.59, 4.39, 34.56], [-0.45, 2.26, 33.8], [3.43, 1.33, 33.48], [5.15, 2.09, 32.94], [5.29, 3.96, 32.39], [2.12, 1.61, 32.07], [2.13, 3.74, 31.31], [4.27, 4.2, 30.76], [2.89, 0.68, 30.16], [0.95, 4.22, 29.46], [4.82, 3.29, 29.12], [1.5, 1.16, 28.45], [1.57, 3.08, 27.99], [3.49, 3.51, 27.7], [7.83, 2.95, 27.21], [0.73, 3.3, 26.3], [4.31, 2.36, 26.08], [1.38, 4.86, 46.76], [1.39, 6.52, 45.94], [6.98, 4.67, 46.14], [-2.02, 6.48, 45.45], [-0.12, 7.11, 45.09], [-1.13, 3.55, 44.4], [6.07, 6.76, 43.8], [0.79, 6.1, 43.29], [6.81, 3.98, 42.49], [6.64, 5.89, 42.18], [-0.69, 6.65, 41.64], [-0.55, 8.52, 41.09], [5.34, 6.17, 40.78], [0.31, 5.45, 40.01], [2.45, 5.92, 39.46], [6.21, 5.25, 38.92], [-0.85, 5.96, 38.15], [-1.0, 7.88, 37.83], [4.75, 5.79, 37.29], [-0.15, 4.82, 36.74], [1.71, 5.32, 36.43], [5.75, 4.59, 35.66], [-1.17, 5.06, 35.11], [-1.44, 7.24, 34.56], [4.59, 5.11, 33.8], [-0.6, 4.18, 33.48], [1.12, 4.94, 32.94], [1.26, 6.81, 32.39], [7.15, 4.46, 32.07], [-1.9, 6.59, 31.31], [0.24, 7.06, 30.76], [-1.09, 3.54, 30.17], [5.99, 7.13, 29.52], [0.77, 6.13, 29.11], [6.51, 4.11, 28.53], [6.7, 6.09, 28.08], [-0.51, 6.44, 27.72], [3.74, 5.66, 27.21], [5.76, 6.37, 26.45], [1.25, 4.94, 24.97]], "relaxed_positions_A": [[5.07, 5.19, 7.03], [3.77, 3.57, 7.23], [-1.29, 8.08, 7.0], [-0.75, 3.34, 7.96], [-0.35, 1.88, 7.25], [6.66, 3.8, 7.99], [0.61, 7.35, 7.63], [4.49, 0.72, 7.9], [3.97, 7.1, 7.51], [3.78, 2.24, 8.37], [0.28, 4.64, 8.35], [2.1, 2.04, 8.87], [0.72, 0.43, 8.56], [4.86, 5.43, 9.14], [2.05, 6.43, 9.5], [3.72, 6.84, 9.23], [-0.5, 7.62, 9.49], [4.61, 2.66, 9.88], [6.15, 4.17, 10.4], [1.54, 4.26, 10.15], [-0.16, 2.74, 10.4], [4.17, 7.86, 10.58], [-0.71, 6.9, 11.07], [6.66, 6.5, 11.25], [0.08, 5.37, 11.34], [5.02, 0.71, 11.34], [6.56, 2.21, 11.74], [4.6, 4.8, 11.77], [-0.76, 2.14, 11.95], [-0.09, 8.08, 12.19], [-0.09, 0.56, 12.35], [5.04, 7.13, 12.56], [2.07, 4.04, 12.59], [3.97, 2.0, 12.76], [3.78, 3.74, 12.88], [2.93, 8.45, 13.16], [-0.56, 3.11, 13.4], [0.51, 4.98, 13.8], [2.02, 0.7, 13.8], [-2.07, 7.38, 14.2], [4.44, 4.18, 14.44], [2.27, 8.01, 14.73], [2.46, 6.27, 14.84], [0.56, 8.31, 15.01], [6.55, 2.85, 15.04], [-1.61, 4.83, 15.25], [1.42, 3.81, 15.41], [-2.27, 6.41, 15.65], [6.14, 0.47, 15.89], [5.09, 6.51, 16.05], [3.53, 4.99, 16.26], [1.6, 1.16, 16.29], [8.11, 2.28, 16.46], [0.76, 2.67, 16.58], [5.48, 3.44, 16.86], [-1.42, 6.92, 17.1], [3.01, 0.0, 17.5], [7.55, 0.0, 17.5], [3.12, 6.92, 17.9], [0.95, 3.44, 18.14], [5.29, 2.67, 18.43], [3.58, 2.28, 18.55], [6.14, 1.16, 18.71], [-1.0, 4.99, 18.74], [0.56, 6.51, 18.95], [1.6, 0.47, 19.11], [2.26, 6.43, 19.36], [5.94, 3.85, 19.55], [2.93, 4.83, 19.71], [2.02, 2.85, 19.96], [5.1, 8.29, 20.03], [-2.06, 6.28, 20.16], [-2.26, 8.01, 20.28], [-0.02, 4.26, 20.58], [2.52, 7.35, 20.81], [6.55, 0.67, 21.27], [4.96, 5.0, 21.08], [4.0, 3.09, 21.52], [-1.61, 8.43, 21.86], [-0.68, 3.76, 22.12], [-0.45, 2.04, 22.27], [6.6, 3.97, 22.26], [0.4, 7.11, 22.58], [4.47, 0.54, 22.64], [4.35, 8.13, 22.93], [3.86, 2.15, 23.0], [-0.28, 4.81, 23.47], [2.21, 2.25, 23.51], [0.75, 0.75, 23.73], [4.83, 5.56, 23.58], [2.1, 6.3, 23.87], [3.76, 6.91, 24.04], [-0.65, 7.78, 24.28], [4.89, 2.8, 24.29], [6.38, 4.37, 24.42], [-2.68, 7.7, 46.76], [0.35, 0.8, 45.93], [2.92, 7.51, 46.14], [6.01, 0.77, 45.45], [7.91, 1.4, 45.09], [3.88, 6.38, 44.39], [5.03, 1.05, 43.8], [8.82, 0.39, 43.29], [2.75, 6.81, 42.49], [5.61, 0.18, 42.17], [7.34, 0.94, 41.64], [7.48, 2.81, 41.09], [4.3, 0.46, 40.77], [5.32, 8.28, 40.01], [1.42, 0.21, 39.46], [2.16, 8.08, 38.91], [7.18, 0.25, 38.14], [7.03, 2.17, 37.83], [3.71, 0.08, 37.29], [4.86, 7.65, 36.74], [-2.34, 8.15, 36.42], [1.7, 7.43, 35.66], [3.84, 7.9, 35.11], [6.59, 1.53, 34.56], [0.53, 7.95, 33.79], [4.41, 7.02, 33.48], [6.13, 7.78, 32.93], [0.23, 1.1, 32.39], [3.1, 7.3, 32.07], [6.13, 0.88, 31.3], [8.27, 1.37, 30.76], [3.94, 6.35, 30.22], [4.89, 1.36, 29.5], [-0.18, 0.46, 29.16], [2.47, 6.85, 28.62], [5.61, 0.23, 28.13], [7.49, 0.77, 27.82], [0.15, 7.56, 26.0], [5.03, 0.25, 26.32], [4.14, 7.87, 26.14], [5.38, 2.0, 46.76], [5.39, 3.65, 45.93], [1.91, 1.81, 46.14], [1.98, 3.62, 45.45], [3.88, 4.25, 45.09], [2.87, 0.68, 44.39], [1.0, 3.9, 43.8], [4.79, 3.24, 43.29], [1.74, 1.11, 42.49], [1.58, 3.02, 42.17], [3.31, 3.79, 41.64], [3.45, 5.66, 41.09], [0.28, 3.31, 40.77], [4.31, 2.58, 40.01], [6.46, 3.05, 39.46], [1.15, 2.38, 38.91], [3.15, 3.1, 38.14], [3.0, 5.02, 37.83], [-0.32, 2.93, 37.29], [3.86, 1.96, 36.74], [5.72, 2.45, 36.42], [0.69, 1.73, 35.66], [2.83, 2.2, 35.11], [2.56, 4.38, 34.56], [-0.47, 2.25, 33.79], [3.4, 1.32, 33.48], [5.12, 2.08, 32.93], [5.27, 3.95, 32.39], [2.09, 1.6, 32.07], [2.1, 3.73, 31.3], [4.23, 4.19, 30.75], [2.86, 0.66, 30.16], [0.93, 4.2, 29.46], [4.79, 3.26, 29.12], [1.47, 1.14, 28.46], [1.53, 3.05, 27.99], [3.46, 3.48, 27.69], [7.81, 2.94, 27.22], [0.73, 3.29, 26.29], [4.3, 2.31, 26.08], [1.35, 4.85, 46.76], [1.36, 6.5, 45.93], [6.95, 4.66, 46.14], [-2.05, 6.47, 45.45], [-0.15, 7.1, 45.09], [-1.15, 3.53, 44.39], [6.04, 6.75, 43.8], [0.76, 6.09, 43.29], [6.78, 3.96, 42.49], [6.62, 5.87, 42.17], [-0.72, 6.63, 41.64], [-0.58, 8.51, 41.09], [5.31, 6.16, 40.77], [0.29, 5.43, 40.01], [2.43, 5.9, 39.46], [6.19, 5.23, 38.91], [-0.88, 5.95, 38.14], [-1.03, 7.87, 37.83], [4.72, 5.78, 37.29], [-0.17, 4.8, 36.74], [1.69, 5.3, 36.42], [5.73, 4.58, 35.66], [-1.2, 5.05, 35.11], [-1.47, 7.23, 34.56], [4.56, 5.1, 33.79], [-0.63, 4.17, 33.48], [1.09, 4.93, 32.93], [1.24, 6.8, 32.39], [7.13, 4.45, 32.07], [-1.93, 6.57, 31.3], [0.2, 7.04, 30.76], [-1.12, 3.54, 30.15], [5.94, 7.11, 29.53], [0.73, 6.11, 29.12], [6.47, 4.1, 28.51], [6.64, 6.09, 28.09], [-0.56, 6.42, 27.72], [3.59, 5.61, 27.14], [5.67, 6.3, 26.45], [1.35, 4.96, 25.03]], "largest_force_eV_per_A": 0.077}, "notes_on_the_results": {"known_limit": "Our DFT code often warns that a k-mesh, which is shifted off Γ, lacks the crystal's symmetry. For 107 bulk crystals with that warning, the HSE06 gaps were within 0.1 eV of VASP's. Its effect on the slabs is untested. ", "warnings": ["Bi₄Ge₃O₁₂'s bare levels, and so the dipole, are those of its partly filled plane, and may be far from a real surface's. So may the line-up, where the crystals hardly bond.", "The joined cell has rearranged, moving an atom of Cu in CuBS₂ by 1.5 Å, and another search could end elsewhere.", "The crystals have begun to react or mix, and the values include that. These atoms have lost at least half of their shortest bonds to their own crystal, and are bonded to the other: 1 Cu of CuBS₂ (from S to O).", "Alone, the slab of Bi₄Ge₃O₁₂ has rearranged, moving an atom of Ge by 1.2 Å. Its bare levels are that slab's, and the work is measured against it."]}, "run_times": ["structure search with the learned potential PET-MAD and D3 (215 atoms): 1,820 s on 16 vCPUs (AMD EPYC).", "r²SCAN+rVV10 potentials and edges of a bulk crystal in our DFT code, 2 runs (8 to 38 atoms): 5 to 28 s each on 16 vCPUs (AMD EPYC).", "HSE06 band edges of a bulk crystal in our DFT code (38 atoms): 45 s on 60 vCPUs (AMD EPYC).", "HSE06 band edges of a bulk crystal in our DFT code (8 atoms): 9 s on 16 vCPUs (AMD EPYC).", "r²SCAN+rVV10 relaxation of a slab in our DFT code, 7 runs (95 to 215 atoms): 72 to 1,103 s each on 16 vCPUs (AMD EPYC, Intel Xeon).", "r²SCAN+rVV10 single point of a slab in our DFT code, 3 runs (215 atoms): 251 to 376 s each on 60 vCPUs (AMD EPYC, Intel Xeon).", "r²SCAN+rVV10 single point of a slab in our DFT code, 4 runs (95 to 120 atoms): 98 to 150 s each on 16 vCPUs (AMD EPYC)."]}